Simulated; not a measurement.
{"formula": "NiMn3Cr8S16", "space_group": "R3m", "property": "orbital make-up of the electronic states", "method": {"name": "r²SCAN, with Löwdin's projections of the states", "program": "our DFT code", "known_error": "In our tests on 61 crystals, our DFT code and VASP agreed within 0.05 eV on a centre and 1 point on a share nine times in ten, but another choice of orbitals often changes a share by 10 to 60% of itself, and typically moves a centre by 0.1 eV, or by 0.3 for an early metal's d and 0.7 for a metal's p."}, "notes": ["Our DFT code projects the states on free atoms' orbitals, made orthogonal by Löwdin's method, and our own script averages over energy, so counts and shares are approximate.", "A shell's centre is the mean energy of the middle 80% of its filled states, over all its element's atoms, and its marks are the means around their 10% and 90% points. Its count includes its share of the bonds, so a formally empty shell has one too.", "Energies are from the valence-band top, and states are counted down to −12 eV, or −17 for Cr 3d and S 3p. A shell may have gaps between its marks, so its centre is a mean and needn't be a level. Weight in a distant band can pull a mark far out, and the centre too.", "The shares of the highest filled and the lowest empty state are means over any states that are degenerate with them. Those within 0.3 eV can differ, since a flatter band nearby can outweigh that state.", "The rest of the states lies in shells that aren't named, such as most elements' outer s, or in no orbital, as between the atoms. Most metals' empty p shells aren't projected on, so their neighbours' counts and shares take in part of that weight.", "The remaining notes are on the crystal's structure and ground state.", "r²SCAN's large moments can open a gap in a chalcogenide or pnictide of Fe, Co or Ni that is really a metal, as FeSe is, though a real gap may also be over twice as wide.", "r²SCAN can choose the wrong magnetic order, or give one to a crystal that really has none."], "structure": {"cell": {"a": 7.082, "c": 35.065}, "sites": [["Ni", "3a", 0, 0, -0.0015], ["Mn", "3a", 0, 0, 0.1247], ["Mn", "3a", 0, 0, 0.4986], ["Mn", "3a", 0, 0, 0.6249], ["Cr", "3a", 0, 0, 0.3122], ["Cr", "3a", 0, 0, 0.8121], ["Cr", "9b", 0.1655, 0.8345, 0.8954], ["Cr", "9b", 0.1659, 0.8341, 0.3946], ["S", "3a", 0, 0, 0.1927], ["S", "3a", 0, 0, 0.4308], ["S", "3a", 0, 0, 0.6922], ["S", "3a", 0, 0, 0.933], ["S", "9b", 0.152, 0.848, 0.2685], ["S", "9b", 0.1519, 0.8481, 0.7683], ["S", "9b", 0.1759, 0.8241, 0.0219], ["S", "9b", 0.1811, 0.8189, 0.5222]], "relaxed_in": "r²SCAN", "starting_structure": "a guess, made by putting other elements into another crystal's structure, and relaxing or resizing it with learned potentials"}, "values": {"filled_shells": {"Ni 3d": {"electrons_per_atom": 8.4, "centre_eV": -2.63, "lower_mark_eV": -4.5, "upper_mark_eV": -1.0}, "Mn 3d": {"electrons_per_atom": 5.3, "centre_eV": -3.03, "lower_mark_eV": -4.7, "upper_mark_eV": -1.2}, "Cr 3d": {"electrons_per_atom": 4.7, "centre_eV": -2.39, "lower_mark_eV": -5.6, "upper_mark_eV": -1.0}, "S 3p": {"electrons_per_atom": 4.8, "centre_eV": -3.35, "lower_mark_eV": -5.3, "upper_mark_eV": -1.2}}, "shares_within_0.3_eV_of_the_valence_band_top_percent": {"S 3p": 53, "Cr 3d": 21, "Ni 3d": 16, "Mn 3d": 6, "the rest": 4}, "shares_within_0.3_eV_of_the_conduction_band_bottom_percent": {"Ni 3d": 54, "S 3p": 23, "Cr 3d": 14, "Mn 3d": 1, "the rest": 7}, "shares_of_the_highest_filled_state_percent": {"S 3p": 63, "Ni 3d": 20, "Mn 3d": 9, "Cr 3d": 4, "the rest": 4}, "shares_of_the_lowest_empty_state_percent": {"Ni 3d": 58, "Cr 3d": 17, "S 3p": 15, "the rest": 9}, "other_spins_edge_below_the_valence_band_top_eV": 0.42, "other_spins_edge_above_the_conduction_band_bottom_eV": 0.78, "top_and_bottom_have_opposite_spins": false}, "ground_state": {"method": "r²SCAN", "program": "our DFT code", "energy_above_hull_meV_per_atom": 4, "magnetic_order": "ferrimagnetic"}, "run_times": {"this_property": ["Our DFT code, r²SCAN single point with density of states (28 atoms, 5×5×5 k-mesh, 9×9×9 k-mesh for the density of states, spin-polarised): 4.8 min on 16 vCPUs (AMD EPYC)."]}}